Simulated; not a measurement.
{"series": "Selective deposition: Mo(PhEt)₂ [bis(ethylbenzene)molybdenum] on a layer of SiMe₂(NMe₂)₂ [bis(dimethylamino)dimethylsilane] on each surface", "what_changes": "the surface", "about": "These values are gathered from the members' own records, and the series may have further members that aren't given here. A pair of members is compared in the methods that have both. The methods disagree on it if two put it in opposite orders, each by more than any stated margin, and it's otherwise too close to tell if one is within that margin. Signs are counted likewise. A percentage is null where the mean size is within the margin. Agreement between methods doesn't show that they're right.", "quantities": [{"quantity": "the whole precursor's adsorption energy on the full layer, in eV", "methods_and_checks": ["Plane-wave PAW DFT on slabs in the DFT code. Learned potentials proposed the structures, r²SCAN+rVV10 converged them, and any other method is a single point on those. Energies have no zero-point terms. Each member has the fastest of its searched reactions, by transition-state theory at 250 °C and 10 Pa, so the sort can change along the series. A product can fall back until its by-product leaves, or until a further step uses it up, which is assumed to take a second. An H atom that splits off an arriving molecule on a metal is assumed not to return. The layer is one packing in a small periodic cell, on an ideal slab, and a missing molecule repeats in every cell. A real layer has a range of gaps, and boundaries and dirt, and can spread aside to make room. A co-reactant can also change it, as by hydrolysing a silane's remaining ligands. So these numbers don't say whether a real film grows. No barrier in a layer has been checked against a measurement. Forty cases on layers were searched again, from another seed and with twice the effort. In r²SCAN+rVV10, 76 bound states moved by 0.06 eV on average (5% of the binding), and three were lower by 0.2 to 0.9 eV. 126 reactions' tops moved by 0.15 eV (13% of their mean distance from the gas's level): 12 were lower by 0.2 to 1.3 eV, and 14 higher by 0.2 to 1.0. So the fastest rate at 250 °C moved over a hundredfold on 17 of 75 faces. Both searches share their potentials and their rules for sites, and can miss the same path. These are calculated steps on ideal slabs, and no forecast of whether or where a film grows, even where the methods agree. A rule that we built on such steps called 22 of 50 published cases of selective deposition rightly (44%), where always saying “no selectivity” gets 25."], "members": [{"member": "amorphous Al₂O₃ with 7.2 OH per nm²", "r²SCAN+rVV10": -0.83, "rev-vdW-DF2": -0.74, "optB88-vdW": -1.08, "HSE06-D3(BJ)": -0.88}, {"member": "bare Mo(110)", "r²SCAN+rVV10": -0.87, "rev-vdW-DF2": -0.73, "optB88-vdW": -1.08}, {"member": "bare TiN(100)", "r²SCAN+rVV10": -0.83, "rev-vdW-DF2": -0.66, "optB88-vdW": -1.01}, {"member": "bare W(110)", "r²SCAN+rVV10": -0.82, "rev-vdW-DF2": -0.68, "optB88-vdW": -0.98}]}, {"quantity": "the energy of the fastest reaction's top on the full layer, from the reactants, in eV"}, {"quantity": "the whole precursor's adsorption energy on the layer with one molecule missing, in eV", "methods_and_checks": ["Plane-wave PAW DFT on slabs in the DFT code. Learned potentials proposed the structures, r²SCAN+rVV10 converged them, and any other method is a single point on those. Energies have no zero-point terms. Each member has the fastest of its searched reactions, by transition-state theory at 250 °C and 10 Pa, so the sort can change along the series. A product can fall back until its by-product leaves, or until a further step uses it up, which is assumed to take a second. An H atom that splits off an arriving molecule on a metal is assumed not to return. The layer is one packing in a small periodic cell, on an ideal slab, and a missing molecule repeats in every cell. A real layer has a range of gaps, and boundaries and dirt, and can spread aside to make room. A co-reactant can also change it, as by hydrolysing a silane's remaining ligands. So these numbers don't say whether a real film grows. No barrier in a layer has been checked against a measurement. Forty cases on layers were searched again, from another seed and with twice the effort. In r²SCAN+rVV10, 76 bound states moved by 0.06 eV on average (5% of the binding), and three were lower by 0.2 to 0.9 eV. 126 reactions' tops moved by 0.15 eV (13% of their mean distance from the gas's level): 12 were lower by 0.2 to 1.3 eV, and 14 higher by 0.2 to 1.0. So the fastest rate at 250 °C moved over a hundredfold on 17 of 75 faces. Both searches share their potentials and their rules for sites, and can miss the same path. These are calculated steps on ideal slabs, and no forecast of whether or where a film grows, even where the methods agree. A rule that we built on such steps called 22 of 50 published cases of selective deposition rightly (44%), where always saying “no selectivity” gets 25."], "members": [{"member": "amorphous Al₂O₃ with 7.2 OH per nm²", "r²SCAN+rVV10": -1.34, "rev-vdW-DF2": -1.16, "optB88-vdW": -1.62, "HSE06-D3(BJ)": -1.43}, {"member": "bare Mo(110)", "r²SCAN+rVV10": -1.88, "rev-vdW-DF2": -1.71, "optB88-vdW": -2.16}, {"member": "bare TiN(100)", "r²SCAN+rVV10": -0.85, "rev-vdW-DF2": -0.65, "optB88-vdW": -0.97}, {"member": "bare W(110)", "r²SCAN+rVV10": -3.01, "rev-vdW-DF2": -2.42, "optB88-vdW": -2.61}]}, {"quantity": "the energy of the fastest reaction's top on the layer with one molecule missing, from the reactants, in eV"}]}